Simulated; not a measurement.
{"formula": "FrTl(SeO4)2", "space_group": "R-3", "property": "effective masses", "method": {"name": "r²SCAN without spin–orbit coupling or phonons, as the bare bands' conductivity masses, averaged over each edge's carriers at 300 K", "program": "The DFT code and BoltzTraP2 26.3.1"}, "notes": ["A carrier's mass is the harmonic mean over directions.", "The distance to the next band is the least at one k-point, among the states within 0.1 eV of the edge.", "Spin–orbit coupling on its heavy atoms can change the masses markedly.", "Coordinates of k are in the reciprocal axes of the conventional cell.", "The remaining notes are on the crystal's structure and ground state.", "Nearly all the compounds of Fr from which the hull is built are copies of like elements' compounds, so a missing competing phase is likelier than usual.", "The gap in r²SCAN is typically 20 to 30% too narrow, by our tests."], "caution": "Some of these results are doubtful; see the notes after them.", "structure": {"cell": {"a": 5.197, "c": 28.053}, "sites": [["Fr", "3a", 0, 0, 0], ["Tl", "3b", 0, 0, 0.5], ["Se", "6c", 0, 0, 0.2338], ["O", "6c", 0, 0, 0.2916], ["O", "18f", -0.0033, 0.3003, 0.7856]], "relaxed_in": "r²SCAN", "starting_structure": "a guess, made by putting other elements into another crystal's structure, with its cell estimated from like compounds, by learned potentials and a fit to DFT's volumes"}, "values": {"electron_mass_mₑ": 0.71, "electron_masses_by_direction_mₑ": {"in the ab plane": 0.6, "along c": 1.1}, "electron_density_of_states_mass_mₑ": 0.7, "effective_density_of_conduction_states_at_300_K_per_cm3": 1.5e+19, "conduction_bottom_at": "Γ", "distance_to_the_next_conduction_band_eV": 2.38, "hole_mass_mₑ": 5.7, "hole_masses_by_direction_mₑ": {"in the ab plane": 6.2, "along c": 4.9}, "hole_density_of_states_mass_mₑ": 9.7, "effective_density_of_valence_states_at_300_K_per_cm3": 7.6e+20, "valence_top_at": "zone-boundary point k = (0, 0, 1.5)", "distance_to_the_next_valence_band_eV": 0.0}, "ground_state": {"method": "r²SCAN", "program": "dft", "energy_above_hull_meV_per_atom": 0, "magnetic_order": "none"}, "notes_on_the_results": {"notes": ["Two bands meet at the valence top, to within 5 meV."], "on_the_method": {"known_error": "We have no test on bands as narrow as its holes', whose masses depend strongly on the functional, and whose real carriers often hop as small polarons, while in our tests the electrons' masses of 12 semiconductors were 8% off HSE06's."}}, "run_times": {"this_property": ["r²SCAN single point with band energies (12 atoms, 49 k-points, bands at 46 k-points): 13 s on 4 vCPUs (AMD EPYC).", "r²SCAN single point with band energies, 4 runs (12 atoms, 49 k-points): from 8 s (bands at 132 k-points) to 15 s (bands at 320 k-points) on 16 vCPUs, summing to 51 s.", "BoltzTraP2, band interpolation and Boltzmann transport (12 atoms, 7 bands, 437 irreducible k-points): 8 s on 4 vCPUs (AMD EPYC).", "Together these used 15 vCPU-minutes."]}}